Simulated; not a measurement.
{"material": "amorphous Si₆₆Al₁₉Ti₉Mg₆ oxide", "family": "silicate, aluminate and oxynitride glasses", "design": {"Al": 19, "Mg": 6, "Sr": 0, "La": 0, "Y": 0, "Sc": 0, "Ta": 0, "Ti": 9, "nitrogen": 0}, "nominal_atomic_percent": {"Si": 23.2, "Al": 6.68, "Ti": 3.16, "Mg": 2.11, "O": 64.85}, "method": "One small cell of this glass, which a learned potential quenched from the melt. r²SCAN in the DFT code relaxed the atoms without spin, in a cell whose volume the potential had set, and HSE06 was run on the result. A gap lies between a cell's highest filled and lowest empty levels at Γ, so tail and defect states count. The formation energy is from the elements' crystals and O₂ and N₂ molecules, with no correction. The quench is many orders of magnitude faster than any real melt's, and the glass has no hydrogen or pores, so a deposited film may be denser or lighter. This composition may crystallise or unmix when it is really melted.", "check_against_measurements": "None of these values has been checked against measurements.", "atoms_in_the_cell": {"Al": 4, "Mg": 2, "O": 52, "Si": 19, "Ti": 3}, "shows_crystalline_order": false, "formation_energy_ev_per_atom": -2.945, "r2scan_gap_ev": 3.216, "hse06_gap_ev": 4.527, "relaxation": {"converged": true, "steps": 13, "energy_change_ev": -0.178, "largest_force_left_ev_per_angstrom": 0.047}, "structure_from_the_learned_potential": {"cubic_cell_side_angstrom": 10.535, "positions_angstrom": {"Al": [[8.499, 0.547, 1.415], [4.733, 6.547, 9.434], [3.242, 7.833, 4.592], [2.243, 2.707, 5.377]], "Mg": [[7.616, 7.769, 8.593], [5.017, 8.671, 6.661]], "O": [[9.703, 9.828, 1.121], [3.236, 3.427, 6.77], [6.913, 0.11, 0.764], [5.438, 2.5, 5.506], [5.694, 0.847, 3.604], [5.562, 3.508, 7.866], [9.111, 10.38, 7.354], [8.147, 2.009, 4.04], [6.188, 2.26, 10.068], [4.314, 6.779, 0.556], [6.724, 4.835, 0.865], [8.63, 2.24, 1.514], [5.063, 0.002, 9.481], [2.697, 10.346, 8.037], [8.303, 7.239, 2.629], [0.014, 9.301, 9.224], [7.952, 10.166, 2.951], [10.492, 3.001, 3.093], [0.211, 4.637, 0.995], [4.379, 8.013, 8.472], [5.752, 3.264, 2.915], [0.796, 9.259, 6.642], [7.166, 1.421, 7.755], [7.354, 6.184, 4.79], [2.038, 2.784, 1.563], [3.252, 9.261, 5.715], [10.068, 6.034, 4.361], [3.378, 2.483, 4.028], [1.164, 4.104, 5.42], [5.737, 8.456, 1.839], [3.367, 9.16, 0.555], [2.91, 2.926, 9.68], [0.937, 5.166, 9.128], [1.831, 1.093, 5.877], [4.213, 4.162, 1.08], [9.253, 7.734, 7.606], [4.976, 7.461, 5.083], [8.369, 4.525, 3.05], [6.485, 6.224, 9.213], [2.058, 6.656, 5.057], [3.713, 5.374, 8.673], [0.195, 7.269, 0.304], [4.316, 1.47, 1.003], [3.345, 8.021, 2.893], [7.245, 10.52, 5.496], [8.23, 8.274, 10.478], [5.13, 5.038, 5.705], [1.657, 5.015, 3.067], [7.769, 3.829, 9.005], [8.924, 5.712, 10.051], [6.683, 9.225, 7.582], [5.392, 5.757, 3.057]], "Si": [[6.709, 2.685, 8.619], [4.963, 2.275, 3.947], [10.509, 5.704, 10.349], [7.248, 0.641, 4.046], [3.403, 2.803, 0.705], [4.848, 3.656, 6.457], [9.876, 8.647, 0.009], [7.537, 10.519, 7.089], [0.999, 3.85, 2.164], [5.739, 6.088, 4.625], [10.075, 9.087, 7.65], [5.529, 4.551, 1.947], [4.138, 8.056, 1.519], [7.446, 5.1, 9.97], [8.869, 2.985, 2.929], [5.619, 0.905, 0.159], [2.122, 10.188, 6.505], [1.09, 5.476, 4.55], [8.582, 6.008, 3.709]], "Ti": [[7.489, 8.62, 1.725], [2.449, 4.23, 8.509], [3.639, 9.477, 9.329]]}}, "structure_relaxed_by_dft": {"cubic_cell_side_angstrom": 10.535, "positions_angstrom": {"Al": [[8.413, 0.588, 1.387], [4.78, 6.498, 9.452], [3.256, 7.829, 4.616], [2.269, 2.667, 5.471]], "Mg": [[7.591, 7.729, 8.579], [5.039, 8.682, 6.667]], "O": [[9.539, 9.775, 1.127], [3.353, 3.353, 6.816], [6.855, 0.37, 0.645], [5.467, 2.449, 5.447], [5.633, 0.84, 3.529], [5.865, 3.736, 7.622], [9.108, 10.347, 7.164], [8.126, 1.972, 4.05], [5.86, 2.412, 9.817], [4.39, 6.768, 0.57], [6.733, 4.761, 0.879], [8.693, 2.259, 1.542], [5.045, 0.029, 9.396], [2.637, 10.221, 8.115], [8.384, 7.161, 2.699], [10.407, 9.432, 9.196], [7.879, 10.185, 2.909], [10.501, 3.05, 3.174], [0.248, 4.786, 1.12], [4.457, 7.985, 8.51], [5.679, 3.266, 2.902], [0.793, 9.182, 6.648], [7.189, 1.403, 7.747], [7.349, 6.158, 4.844], [1.994, 2.83, 1.556], [3.26, 9.249, 5.752], [10.083, 5.943, 4.466], [3.331, 2.463, 4.065], [1.237, 4.115, 5.609], [5.863, 8.435, 1.804], [3.454, 9.15, 0.594], [2.824, 3.025, 9.658], [0.958, 5.203, 9.173], [1.835, 1.063, 5.985], [4.179, 4.199, 1.073], [9.245, 7.71, 7.654], [5.004, 7.464, 5.089], [8.343, 4.481, 3.126], [6.525, 6.128, 9.217], [2.064, 6.677, 5.121], [3.714, 5.382, 8.649], [0.193, 7.349, 0.223], [4.225, 1.513, 0.922], [3.44, 7.987, 2.912], [7.097, 10.511, 5.468], [8.176, 8.219, 10.465], [5.004, 4.996, 5.505], [1.723, 4.966, 3.21], [7.874, 3.712, 9.125], [8.946, 5.694, 10.114], [6.705, 9.22, 7.576], [5.451, 5.8, 3.003]], "Si": [[6.743, 2.735, 8.518], [4.909, 2.252, 3.917], [0.005, 5.75, 10.384], [7.174, 0.64, 4.02], [3.338, 2.871, 0.672], [4.906, 3.648, 6.363], [9.803, 8.671, 10.477], [7.524, 10.508, 7.035], [1.006, 3.901, 2.241], [5.74, 6.096, 4.584], [10.034, 9.076, 7.612], [5.507, 4.556, 1.937], [4.234, 8.048, 1.54], [7.499, 5.029, 10.007], [8.888, 2.958, 2.978], [5.527, 1.033, 0.034], [2.105, 10.132, 6.57], [1.133, 5.448, 4.667], [8.609, 5.938, 3.805]], "Ti": [[7.626, 8.528, 1.783], [2.423, 4.285, 8.446], [3.687, 9.435, 9.357]]}}, "run_times": ["a learned potential's quench at 7 K/ps in LAMMPS, 4 melts to a run, 4 runs (398 to 401 atoms): 3,956 to 4,018 s each on 4 vCPUs (AMD EPYC).", "a learned potential's quench of 6 small cells in LAMMPS (82 atoms): 204 s on 4 vCPUs (AMD EPYC).", "r²SCAN relaxation, 6 runs (80 to 83 atoms): 20 to 87 s each on 16 vCPUs (AMD EPYC).", "r²SCAN single point, 6 runs (80 to 83 atoms): 7 to 14 s each on 16 vCPUs (AMD EPYC, Intel Xeon).", "HSE06 single point, 6 runs (80 to 83 atoms): 19 to 29 s each on 16 vCPUs (AMD EPYC, Intel Xeon)."]}